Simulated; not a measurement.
{"formula": "Ta5Mn6Al", "space_group": "Immm", "property": "plasma frequency and Fermi velocity", "method": {"name": "r²SCAN", "program": "The DFT code and BoltzTraP2 26.3.1", "known_error": "In our tests on 28 metals, its plasma frequencies missed the measured ones by 13% in the median and were mostly too high, most of all in the magnets Fe and FeSn, at 1.7 and 2.6 times the measured."}, "notes": ["BoltzTraP2 interpolated the bands from 4063 irreducible k-points. The sums over the Fermi surface are at 300 K, without spin–orbit coupling. The plasma frequency is Drude's, unscreened. All electrons are taken to have one mean free path λ, which isn't calculated. Correlations that make electrons heavier are left out.", "These are the figures of the magnetic order that is given, and can change much with that order.", "The remaining notes are on the crystal's structure and ground state.", "r²SCAN can give a metal moments that are too large, or that the real one lacks, and can choose the wrong order."], "structure": {"cell": {"a": 4.274, "b": 6.053, "c": 12.856}, "sites": [["Ta", "2a", 0, 0, 0], ["Ta", "4i", 0, 0, 0.3399], ["Ta", "4j", 0.5, 0, 0.1693], ["Mn", "4h", 0, 0.2564, 0.5], ["Mn", "8l", 0, 0.248, 0.1675], ["Al", "2d", 0.5, 0, 0.5]], "relaxed_in": "r²SCAN", "starting_structure": "a guess, made by putting other elements into another crystal's structure, and relaxing or resizing it with learned potentials"}, "values": {"plasma_frequency_eV": 2.72, "rms_fermi_velocity_1e5_m_per_s": 2.54, "resistivity_times_mean_free_path_1e-16_ohm_m2": 19.8, "lowest_plasma_frequency_eV": 2.19, "highest_plasma_frequency_eV": 3.01, "resistivity_times_mean_free_path_along_best_axis_1e-16_ohm_m2": 16.1, "resistivity_times_mean_free_path_along_worst_axis_1e-16_ohm_m2": 30.3, "spin_polarisation_of_current_percent": -43}, "ground_state": {"method": "r²SCAN", "program": "dft", "energy_above_hull_meV_per_atom": 55, "magnetic_order": "ferromagnetic"}, "notes_on_the_results": {"notes": ["The plasma frequency is 3.01 eV along b, 2.89 along a and 2.19 along c, with a root mean square of 2.72.", "The resistivity times λ is 16.1 × 10⁻¹⁶ Ω m² along a, 17.8 along b and 30.3 along c, with a harmonic mean of 19.8.", "The mean plasma frequency is 1.46 eV for the majority spin and 2.30 eV for the minority spin, which add in squares. In these sums the two spins have 0.07 and 0.54 states per eV and atom, with root-mean-square velocities of 4.03 and 2.28 × 10⁵ m/s. With one relaxation time, the current's spin polarisation is 43%, in favour of the minority spin."]}, "run_times": {"this_property": ["r²SCAN single point with band energies, 18 runs (12 atoms, 540 k-points, spin-polarised): from 23 s (bands at 93 k-points) to 44 s (bands at 560 k-points) on 16 vCPUs (AMD EPYC), summing to 11 min.", "BoltzTraP2, band interpolation and Boltzmann transport, 4 runs (12 atoms): from 4 s (16 bands, 93 irreducible k-points) to 12 s (17 bands, 1,331 irreducible k-points) on 4 vCPUs (AMD EPYC), summing to 28 s.", "BoltzTraP2, band interpolation and Boltzmann transport (12 atoms, 17 bands, 4,063 irreducible k-points): 72 s on 32 vCPUs (AMD EPYC).", "Together these used 3.6 vCPU-hours."]}}